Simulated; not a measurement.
{"subject": "Diffusion of W along the coincidence interface of Ru(0001) with Ta-terminated WC-type TaN(0001)", "series": ["Solutes and the host's own atoms diffusing along the coincidence interface of Ru(0001) with Ta-terminated WC-type TaN(0001), in which the moving element changes", "Diffusion of W along interfaces of Ru (hcp), in which the liner or cap changes"], "method": "Plane-wave PAW r²SCAN, at a cutoff of 510 eV, with no spin–orbit coupling, zero-point energy, tunnelling or entropy. The periodic cell has 187 sites and one defect, 10.8 Å from its images. Its size is fixed, as are the atoms at its second interface, 13.0 Å away through the Ru and 10.9 Å on the other side. The perfect crystal's cell has 96 sites, and meshes that are about as dense. A learned potential proposed the defect's forms and the hops between them, some of several atoms at once, from 4.5 Å into the Ru, where heights are negative, to 1.0 Å beyond the interface. The guest wasn't tried on the sites of the TaN or inside that, where it may lie lower. An optimiser of ours then relaxed on r²SCAN's forces the forms that might be lowest, and the forms and saddles of the lowest routes, aiming at 0.03 eV/Å, on 4 k-points and with a Gaussian smearing of 0.25 eV. Those runs had no spin. It passed by those of the host's hops that the potential, corrected by the case's DFT results, put about 0.3 eV or more under their route's top. Hops in which atoms pass from site to site in a ring round the cell were left out. Each relaxed hop was traced from end to end, in steps that move no atom by more than about 1 Å, so a short one may have no points but its ends and its top. No frequencies were calculated. Each energy is a single point on 25 k-points, with a search for lower electronic states, extrapolated from a smearing of 0.15 eV. There the program solves a few k-points and interpolates to the rest, and the search's trials take a coarser mesh. The other methods are such single points on r²SCAN's deciding structures, on 25 k-points, scaled to their own volume of Ru: PBEsol (480 eV, lengths × 0.9954) and RPBE (480 eV, lengths × 1.0116). Lengths, charges and moments are r²SCAN's. A route is a chain of hops that carries W on without end, at least partly along the named direction, and its migration barrier is its highest point over that defect's lowest form. A guest and its vacancy or extra atom travel together, within about half the cell's width, so routes on which they part are left out. Each activation energy counts from the lowest state in its own cell, so where the interface binds the mover it can have a higher one than the crystal and still carry more. An activation energy adds the cost of forming that defect from the lowest state of W in the same cell, with the host's atoms taken from or given to the perfect crystal.", "known_errors": "In random cases without a gap, a second search, twice as hard and on another potential, changed the easiest direction's value by 0.03 eV on average (2% of the mean value), and by over 0.1 eV in 4 of 32, and the other direction's by 0.02 eV on average (1% of the mean value), and by over 0.1 eV in 3 of 32. In tests, mostly of metals' grain boundaries, a new search in a cell of about twice the area changed the easiest direction's value by 0.15 eV on average (8% of the mean value), and by over 0.1 eV in 7 of 12, and the other direction's by 0.13 eV on average (6% of the mean value), and by over 0.1 eV in 3 of 11. One ordered boundary or interface at 0 K isn't a real one, which is more disordered and has many routes.", "lab_check": "This sort missed its lab check, of activation energies along wires' interfaces. Differences between liners or caps were off by 0.39 eV, or 128% of their measured size. Real liners and caps are often amorphous, and ours are crystals.", "clean_interface": {"method": "r²SCAN", "surface_cells_of_wire_and_partner": [16, 13], "angle_between_their_shortest_lattice_vectors_deg": 13.9, "wire_strain_percent": 0, "partner_principal_strains_percent": [2.2, 2.2], "wire_thickness_A": 13.0, "partner_thickness_A": 10.9, "wire_atoms_in_a_full_layer": 16, "wire_atoms_added_at_the_interface": 0, "wires_outer_layers": [{"atoms": 16, "spacing_from_the_partners_first_layer_A": 2.29}], "pairs_across_the_interface": {"Ru-N": {"shortest_A": 3.73}, "Ru-Ta": {"shortest_A": 2.5, "within_3.79_A": {"pairs_per_nm2": 53.3, "mean_A": 3.03}}}, "work_of_separation_J_m2": 5.61, "work_of_parting_one_layer_within_the_wire_J_m2": 4.87, "found_by": "learned potentials' searches over translations and the number of the wire's atoms, with the lowest forms relaxed in r²SCAN. The orientation and termination were chosen, and the interface was kept sharp."}, "doubts": ["Some of these results are doubtful; see the notes after them."], "in_the_perfect_crystal": [{"defect": "W on a site", "searched": {"PET-MAD": {"starts": 5, "forms": 1}, "r²SCAN": {"forms": 1}}, "forms": [{"form": "A", "W": {"neighbours_A": {"Ru": [2.65, 2.65, 2.65, 2.65, 2.65, 2.65, 2.72, 2.72, 2.72, 2.72, 2.72, 2.72]}, "next_atom_beyond_those_A": 3.78, "Voronoi_volume_A3": 13.7, "from_the_nearest_Ru_site_A": 0.0, "Bader_charge_e": 0.91}, "over_the_lowest_form_eV": {"r²SCAN": 0.0}}], "lowest_form_over_the_lowest_state_of_W_here_eV": {"r²SCAN": 0.0, "PBEsol": 0.0, "RPBE": 0.0}}, {"defect": "W in place of Ru, with one Ru vacancy", "searched": {"PET-MAD": {"starts": 40, "forms": 15, "paths": 51}, "r²SCAN": {"forms": 11, "paths": 4, "further_tops_looked_at": 9}}, "forms": [{"form": "A", "W": {"neighbours_A": {"Ru": [2.65, 2.65, 2.65, 2.65, 2.65, 2.65, 2.72, 2.72, 2.72, 2.72, 2.73, 2.74]}, "next_atom_beyond_those_A": 3.77, "Voronoi_volume_A3": 13.7, "from_the_nearest_Ru_site_A": 0.0, "Bader_charge_e": 0.93}, "emptiest_Ru_site_before_it_was_emptied": {"neighbours_A": {"Ru": [2.64, 2.64, 2.64, 2.64, 2.64, 2.64, 2.7, 2.7, 2.7, 2.7, 2.7, 2.7]}, "next_atom_beyond_those_A": 3.78, "Voronoi_volume_A3": 13.5}, "nearest_atom_to_that_site_now_A": 2.61, "W_to_that_A": 5.41, "over_the_lowest_form_eV": {"r²SCAN": 0.0}}, {"form": "B", "W": {"neighbours_A": {"Ru": [2.63, 2.63, 2.64, 2.64, 2.68, 2.68, 2.68, 2.72, 2.72, 2.77, 2.77]}, "next_atom_beyond_those_A": 3.72, "Voronoi_volume_A3": 14.9, "from_the_nearest_Ru_site_A": 0.08, "Bader_charge_e": 0.89}, "emptiest_Ru_site_before_it_was_emptied": {"neighbours_A": {"Ru": [2.64, 2.64, 2.64, 2.64, 2.64, 2.64, 2.7, 2.7, 2.7, 2.7, 2.7, 2.7]}, "next_atom_beyond_those_A": 3.78, "Voronoi_volume_A3": 13.5}, "nearest_atom_to_that_site_now_A": 2.57, "W_to_that_A": 2.57, "over_the_lowest_form_eV": {"r²SCAN": 0.04}}, {"form": "C", "W": {"neighbours_A": {"Ru": [2.65, 2.65, 2.65, 2.65, 2.65, 2.66, 2.71, 2.72, 2.72, 2.72, 2.72, 2.76]}, "next_atom_beyond_those_A": 3.77, "Voronoi_volume_A3": 13.7, "from_the_nearest_Ru_site_A": 0.0, "Bader_charge_e": 0.91}, "emptiest_Ru_site_before_it_was_emptied": {"neighbours_A": {"Ru": [2.64, 2.64, 2.64, 2.64, 2.64, 2.64, 2.7, 2.7, 2.7, 2.7, 2.7, 2.7]}, "next_atom_beyond_those_A": 3.78, "Voronoi_volume_A3": 13.5}, "nearest_atom_to_that_site_now_A": 2.6, "W_to_that_A": 4.65, "over_the_lowest_form_eV": {"r²SCAN": 0.07}}, {"form": "D", "W": {"neighbours_A": {"Ru": [2.65, 2.65, 2.65, 2.65, 2.66, 2.66, 2.72, 2.72, 2.72, 2.72, 2.73, 2.73]}, "next_atom_beyond_those_A": 3.78, "Voronoi_volume_A3": 13.7, "from_the_nearest_Ru_site_A": 0.0, "Bader_charge_e": 0.91}, "emptiest_Ru_site_before_it_was_emptied": {"neighbours_A": {"Ru": [2.64, 2.64, 2.64, 2.64, 2.64, 2.64, 2.7, 2.7, 2.7, 2.7, 2.7, 2.7]}, "next_atom_beyond_those_A": 3.78, "Voronoi_volume_A3": 13.5}, "nearest_atom_to_that_site_now_A": 2.61, "W_to_that_A": 6.02, "over_the_lowest_form_eV": {"r²SCAN": 0.08}}], "lowest_form_over_the_lowest_state_of_W_here_eV": {"r²SCAN": 2.81, "PBEsol": 3.04, "RPBE": 2.65}, "main_hops": [{"hop": 1, "between_forms": ["B", "B"], "atoms_that_move_A": [["W", 2.49]], "W_at_the_top": {"neighbours_A": {"Ru": [2.45, 2.45, 2.45, 2.46]}, "next_atom_beyond_those_A": 2.98, "Voronoi_volume_A3": 17.3, "Bader_charge_e": 0.87}, "top_over_its_two_ends_eV": {"r²SCAN": [1.81, 1.81]}, "top_over_the_lowest_form_eV": {"r²SCAN": 1.85}}, {"hop": 2, "between_forms": ["C", "B"], "atoms_that_move_A": [["Ru", 2.67]], "Ru_at_the_top": {"neighbours_A": {"Ru": [2.4, 2.44, 2.44, 2.54, 2.79, 2.8, 2.83, 2.84]}, "next_atom_beyond_those_A": 3.45, "Voronoi_volume_A3": 16.7, "Bader_charge_e": 0.08}, "top_over_its_two_ends_eV": {"r²SCAN": [2.29, 2.33]}, "top_over_the_lowest_form_eV": {"r²SCAN": 2.37}}, {"hop": 3, "between_forms": ["D", "A"], "atoms_that_move_A": [["Ru", 2.57]], "Ru_at_the_top": {"neighbours_A": {"Ru": [2.45, 2.45, 2.45, 2.45]}, "next_atom_beyond_those_A": 2.94, "Voronoi_volume_A3": 17.2, "Bader_charge_e": 0.08}, "top_over_its_two_ends_eV": {"r²SCAN": [2.3, 2.38]}, "top_over_the_lowest_form_eV": {"r²SCAN": 2.38}}, {"hop": 4, "between_forms": ["D", "C"], "atoms_that_move_A": [["Ru", 2.69]], "Ru_at_the_top": {"neighbours_A": {"Ru": [2.39, 2.44, 2.44, 2.55, 2.8, 2.81, 2.81, 2.82]}, "next_atom_beyond_those_A": 3.47, "Voronoi_volume_A3": 16.7, "Bader_charge_e": 0.09}, "top_over_its_two_ends_eV": {"r²SCAN": [2.38, 2.38]}, "top_over_the_lowest_form_eV": {"r²SCAN": 2.46}}], "lowest_route_in_any_direction": {"hops_in_a_repeat": 14, "repeat_A": 4.26, "highest_hop": 4, "migration_barrier_eV": {"r²SCAN": 2.46, "PBEsol": 2.52, "RPBE": 2.26}}}, {"defect": "W as an interstitial, or on a site beside an interstitial Ru atom", "not_calculated": "The learned potential put this defect's forms, and any routes that it found, over 1 eV above another's."}], "at_the_interface": [{"defect": "W on a site", "searched": {"PET-MAD": {"starts": 28, "forms": 12}, "r²SCAN": {"forms": 6}}, "forms": [{"form": "A", "W": {"height_A": -3.24, "neighbours_A": {"Ru": [2.61, 2.65, 2.67, 2.68, 2.69, 2.69, 2.7, 2.7, 2.72, 2.73, 2.73, 2.75]}, "next_atom_beyond_those_A": 3.66, "Voronoi_volume_A3": 13.8, "from_the_nearest_Ru_site_A": 0.03, "Bader_charge_e": 0.91}, "over_the_lowest_form_eV": {"r²SCAN": 0.0}}, {"form": "B", "W": {"height_A": -3.24, "neighbours_A": {"Ru": [2.63, 2.66, 2.67, 2.67, 2.68, 2.7, 2.7, 2.7, 2.71, 2.71, 2.71, 2.72]}, "next_atom_beyond_those_A": 3.75, "Voronoi_volume_A3": 13.7, "from_the_nearest_Ru_site_A": 0.03, "Bader_charge_e": 0.91}, "over_the_lowest_form_eV": {"r²SCAN": 0.02}}], "lowest_form_over_the_lowest_state_of_W_here_eV": {"r²SCAN": 0.0, "PBEsol": 0.0, "RPBE": 0.0}}, {"defect": "W in place of Ru, with one Ru vacancy", "searched": {"PET-MAD": {"starts": 292, "forms": 275, "paths": 437}, "r²SCAN": {"forms": 25, "paths": 12, "further_tops_looked_at": 5}}, "forms": [{"form": "A", "W": {"height_A": -3.24, "neighbours_A": {"Ru": [2.6, 2.63, 2.66, 2.69, 2.69, 2.7, 2.71, 2.71, 2.71, 2.72, 2.73, 2.75]}, "next_atom_beyond_those_A": 3.74, "Voronoi_volume_A3": 13.8, "from_the_nearest_Ru_site_A": 0.1, "Bader_charge_e": 0.91}, "emptiest_Ru_site_before_it_was_emptied": {"height_A": -1.25, "neighbours_A": {"Ta": [2.5], "Ru": [2.56, 2.6, 2.63, 2.64, 2.64, 2.64, 2.71, 2.73, 2.79]}, "next_atom_beyond_those_A": 3.45, "Voronoi_volume_A3": 14.2}, "nearest_atom_to_that_site_now_A": 2.28, "W_to_that_A": 5.73, "over_the_lowest_form_eV": {"r²SCAN": 0.0}}, {"form": "B", "W": {"height_A": -3.22, "neighbours_A": {"Ru": [2.62, 2.64, 2.67, 2.68, 2.68, 2.69, 2.7, 2.71, 2.71, 2.74, 2.74, 2.8]}, "next_atom_beyond_those_A": 3.66, "Voronoi_volume_A3": 13.9, "from_the_nearest_Ru_site_A": 0.08, "Bader_charge_e": 0.91}, "emptiest_Ru_site_before_it_was_emptied": {"height_A": -1.25, "neighbours_A": {"Ta": [2.5], "Ru": [2.56, 2.6, 2.63, 2.64, 2.64, 2.64, 2.71, 2.73, 2.79]}, "next_atom_beyond_those_A": 3.45, "Voronoi_volume_A3": 14.2}, "nearest_atom_to_that_site_now_A": 2.28, "W_to_that_A": 4.55, "over_the_lowest_form_eV": {"r²SCAN": 0.03}}, {"form": "C", "W": {"height_A": -3.23, "neighbours_A": {"Ru": [2.6, 2.66, 2.66, 2.67, 2.68, 2.69, 2.71, 2.71, 2.71, 2.71, 2.73, 2.74]}, "next_atom_beyond_those_A": 3.77, "Voronoi_volume_A3": 13.7, "from_the_nearest_Ru_site_A": 0.08, "Bader_charge_e": 0.89}, "emptiest_Ru_site_before_it_was_emptied": {"height_A": -1.25, "neighbours_A": {"Ta": [2.5], "Ru": [2.56, 2.6, 2.63, 2.64, 2.64, 2.64, 2.71, 2.73, 2.79]}, "next_atom_beyond_those_A": 3.45, "Voronoi_volume_A3": 14.2}, "nearest_atom_to_that_site_now_A": 2.28, "W_to_that_A": 3.76, "over_the_lowest_form_eV": {"r²SCAN": 0.07}}, {"form": "D", "W": {"height_A": -1.24, "neighbours_A": {"Ru": [2.55, 2.59, 2.6, 2.61, 2.65, 2.66, 2.67, 2.92], "Ta": [2.83, 2.9, 3.15]}, "next_atom_beyond_those_A": 3.68, "Voronoi_volume_A3": 15.2, "from_the_nearest_Ru_site_A": 0.14, "Bader_charge_e": 0.51}, "emptiest_Ru_site_before_it_was_emptied": {"height_A": -1.16, "neighbours_A": {"Ta": [2.52, 3.14, 3.21], "Ru": [2.62, 2.62, 2.63, 2.63, 2.67, 2.69, 2.74, 2.76, 2.79]}, "next_atom_beyond_those_A": 3.67, "Voronoi_volume_A3": 14.3}, "nearest_atom_to_that_site_now_A": 2.24, "W_to_that_A": 2.74, "over_the_lowest_form_eV": {"r²SCAN": 1.17}}, {"form": "E", "W": {"height_A": -1.22, "neighbours_A": {"Ru": [2.55, 2.57, 2.59, 2.6, 2.62, 2.7, 2.8, 3.0], "Ta": [2.67, 3.15, 3.18]}, "next_atom_beyond_those_A": 3.56, "Voronoi_volume_A3": 15.5, "from_the_nearest_Ru_site_A": 0.12, "Bader_charge_e": 0.49}, "emptiest_Ru_site_before_it_was_emptied": {"height_A": -1.11, "neighbours_A": {"Ru": [2.63, 2.63, 2.65, 2.65, 2.65, 2.67, 2.69, 2.74, 2.85], "Ta": [2.74, 2.75, 3.14]}, "next_atom_beyond_those_A": 3.76, "Voronoi_volume_A3": 14.3}, "nearest_atom_to_that_site_now_A": 2.46, "W_to_that_A": 2.77, "over_the_lowest_form_eV": {"r²SCAN": 1.52}}, {"form": "F", "W": {"height_A": -1.23, "neighbours_A": {"Ru": [2.54, 2.56, 2.58, 2.6, 2.66, 2.72, 2.75, 2.84], "Ta": [2.64]}, "next_atom_beyond_those_A": 3.14, "Voronoi_volume_A3": 15.2, "from_the_nearest_Ru_site_A": 0.08, "Bader_charge_e": 0.51}, "emptiest_Ru_site_before_it_was_emptied": {"height_A": -1.11, "neighbours_A": {"Ta": [2.61, 2.86, 3.22], "Ru": [2.63, 2.65, 2.68, 2.69, 2.69, 2.73, 2.75, 2.76, 2.76]}, "next_atom_beyond_those_A": 3.71, "Voronoi_volume_A3": 14.5}, "nearest_atom_to_that_site_now_A": 2.47, "W_to_that_A": 2.8, "over_the_lowest_form_eV": {"r²SCAN": 1.64}}], "lowest_form_over_the_lowest_state_of_W_here_eV": {"r²SCAN": 1.38, "PBEsol": 1.54, "RPBE": 1.33}, "main_hops": [{"hop": 1, "between_forms": ["E", "D"], "atoms_that_move_A": [["W", 2.78]], "W_at_the_top": {"height_A": -1.13, "neighbours_A": {"Ru": [2.41, 2.45, 2.45], "Ta": [2.62]}, "next_atom_beyond_those_A": 2.97, "Voronoi_volume_A3": 17.1, "Bader_charge_e": 0.39}, "top_over_its_two_ends_eV": {"r²SCAN": [1.21, 1.56]}, "top_over_the_lowest_form_eV": {"r²SCAN": 2.73}}, {"hop": 2, "between_forms": ["one that isn't listed", "one that isn't listed"], "atoms_that_move_A": [["Ru", 2.89]], "Ru_at_the_top": {"height_A": -1.03, "neighbours_A": {"W": [2.46], "Ta": [2.47], "Ru": [2.48, 2.5]}, "next_atom_beyond_those_A": 2.82, "Voronoi_volume_A3": 17.1, "Bader_charge_e": -0.51}, "top_over_the_lowest_form_eV": {"r²SCAN": 2.78}}, {"hop": 3, "between_forms": ["one that isn't listed", "one that isn't listed"], "atoms_that_move_A": [["Ru", 2.85]], "Ru_at_the_top": {"height_A": -1.0, "neighbours_A": {"Ru": [2.44, 2.47, 2.5], "Ta": [2.44]}, "next_atom_beyond_those_A": 2.81, "Voronoi_volume_A3": 17.0, "Bader_charge_e": -0.4}, "top_over_the_lowest_form_eV": {"r²SCAN": 2.79}}, {"hop": 4, "between_forms": ["E", "F"], "atoms_that_move_A": [["Ru", 2.44]], "Ru_at_the_top": {"height_A": -0.97, "neighbours_A": {"Ru": [2.54, 2.71], "W": [2.56], "Ta": [2.61, 2.66]}, "next_atom_beyond_those_A": 3.02, "Voronoi_volume_A3": 18.0, "Bader_charge_e": -0.56}, "top_over_its_two_ends_eV": {"r²SCAN": [1.3, 1.18]}, "top_over_the_lowest_form_eV": {"r²SCAN": 2.82}}], "lowest_route_along_[2-1-10]": {"hops_in_a_repeat": 18, "repeat_A": {"[2-1-10]": 10.82, "[01-10]": 0.0}, "highest_hop": 4, "migration_barrier_eV": {"r²SCAN": 2.82, "PBEsol": 2.93, "RPBE": 2.64}}, "lowest_route_along_[01-10]": {"hops_in_a_repeat": 18, "repeat_A": {"[2-1-10]": 5.41, "[01-10]": 9.37}, "highest_hop": 4, "migration_barrier_eV": {"r²SCAN": 2.82, "PBEsol": 2.93, "RPBE": 2.64}}}, {"defect": "W as an interstitial, or on a site beside an interstitial Ru atom", "not_calculated": "The learned potential put this defect's forms, and any routes that it found, over 1 eV above another's."}], "result": {"in the perfect crystal": {"carried_in_r²SCAN_by": "W in place of Ru, with one Ru vacancy", "activation_energy_eV": {"r²SCAN": 5.27, "PBEsol": 5.56, "RPBE": 4.9}}, "along [2-1-10]": {"carried_in_r²SCAN_by": "W in place of Ru, with one Ru vacancy", "activation_energy_eV": {"r²SCAN": 4.2, "PBEsol": 4.47, "RPBE": 3.97}}, "along [01-10]": {"carried_in_r²SCAN_by": "W in place of Ru, with one Ru vacancy", "activation_energy_eV": {"r²SCAN": 4.2, "PBEsol": 4.47, "RPBE": 3.97}}, "segregation_energy_eV_negative_if_bound": {"r²SCAN": -0.12, "PBEsol": -0.13, "RPBE": -0.12}, "easiest_top_over_the_lowest_state_in_the_perfect_crystal_eV": {"r²SCAN": 4.07, "PBEsol": 4.34, "RPBE": 3.85}, "easiest_direction_less_the_perfect_crystal_eV": {"r²SCAN": -1.07, "PBEsol": -1.09, "RPBE": -0.94}, "agreement": "The methods agree on the sign. In r²SCAN, PBEsol and RPBE the activation energy is lower along the interface. They span 0.15 eV, or 14% of the largest.", "with_the_segregation_energy_counted": {"about": "That difference plus the segregation energy is the change in the activation energy of the flux of W, while it's dilute and in equilibrium with the perfect crystal. A strongly bound one soon fills its sites, and then gains less.", "easiest_direction_less_the_perfect_crystal_eV": {"r²SCAN": -1.2, "PBEsol": -1.22, "RPBE": -1.06}, "agreement": "The methods agree on the sign. In r²SCAN, PBEsol and RPBE that flux has a lower activation energy along the interface. They span 0.16 eV, or 13% of the largest."}, "log10_rates": {"about": "The common logarithm of (kT/h) exp(−E/kT), per second, with that activation energy as E. The prefactor is assumed, and entropies and correlation are left out, so it may be off by a few powers of ten.", "at_100_C": {"easiest direction": {"r²SCAN": -43.8, "PBEsol": -47.5, "RPBE": -40.7, "spread": 6.8}, "perfect crystal": {"r²SCAN": -58.3, "PBEsol": -62.2, "RPBE": -53.3, "spread": 8.9}}, "at_400_C": {"easiest direction": {"r²SCAN": -18.3, "PBEsol": -20.3, "RPBE": -16.6, "spread": 3.7}, "perfect crystal": {"r²SCAN": -26.3, "PBEsol": -28.5, "RPBE": -23.5, "spread": 5.0}}}}, "structures": {"of": "W in place of Ru, with one Ru vacancy, at the interface, relaxed in r²SCAN", "cell_A": [[10.8172, 0.0, 0.0], [-5.4086, 9.368, 0.0], [-5.4086, 3.1227, 23.8692]], "interface_at_z_A": 11.93, "symbols": "N N N N N N N N N N N N N Ta Ta Ta Ta Ta Ta Ta Ta Ta Ta Ta Ta Ta Ru Ru Ru Ru Ru Ru Ru Ru Ru Ru Ru Ru Ru Ru Ru Ru Ta Ta Ta Ta Ta Ta Ta Ta Ta Ta Ta Ta Ta N N N N N N N N N N N N N Ta Ta Ta Ta Ta Ta Ta Ta Ta Ta Ta Ta Ta N N N N N N N N N N N N N Ta Ta Ta Ta Ta Ta Ta Ta Ta Ta Ta Ta Ta Ru Ru Ru Ru Ru Ru Ru Ru Ru Ru Ru Ru Ru Ru Ru Ru Ru Ru Ru Ru Ru Ru Ru Ru Ru Ru Ru Ru Ru Ru Ru Ru Ru Ru Ru Ru Ru Ru Ru Ru Ru Ru Ru Ru Ru Ru Ru Ru Ru Ru Ru Ru Ru Ru Ru Ru Ru Ru Ru Ru Ru Ru Ru Ru Ru Ru Ru Ru Ru Ru Ru Ru Ru Ru Ru Ru Ru Ru W", "lowest_form_A": [[-4.16, 4.31, 20.25], [-6.24, 6.51, 20.22], [3.75, 3.62, 20.25], [2.49, 8.67, 20.22], [1.67, 5.8, 20.26], [0.85, 2.87, 20.22], [0.4, 10.81, 20.25], [-0.45, 7.92, 20.26], [-1.23, 5.02, 20.26], [-7.48, 11.51, 20.22], [-2.53, 10.08, 20.22], [-3.35, 7.19, 20.22], [-5.41, 9.37, 20.2], [-2.44, 3.79, 21.71], [-4.62, 5.99, 21.71], [5.4, 3.12, 21.71], [-6.66, 8.22, 21.67], [3.34, 5.36, 21.71], [-2.89, 11.74, 21.71], [-8.73, 10.37, 21.71], [1.23, 7.56, 21.71], [0.52, 4.52, 21.71], [-5.78, 11.02, 21.67], [-0.91, 9.58, 21.71], [-1.76, 6.65, 21.71], [-3.8, 8.86, 21.67], [-4.06, 8.63, 0.07], [-0.05, 1.54, 0.07], [-1.35, 3.87, 0.1], [-2.65, 6.15, 0.1], [-1.39, 8.6, 0.1], [2.66, 1.69, 0.11], [1.4, 4.0, 0.1], [-0.0, 6.24, 0.09], [1.24, 8.59, 0.1], [5.3, 1.58, 0.25], [4.12, 3.98, 0.25], [2.72, 6.27, 0.1], [4.09, 8.56, 0.07], [8.02, 1.46, 0.11], [6.79, 3.8, 0.25], [5.54, 6.21, 0.11], [-2.37, 3.85, 13.06], [-4.56, 6.03, 13.06], [5.44, 3.17, 13.1], [-6.63, 8.24, 13.1], [3.37, 5.38, 13.08], [2.54, 2.42, 13.07], [2.15, 10.42, 13.07], [1.29, 7.61, 13.08], [0.56, 4.6, 13.07], [-5.75, 11.06, 13.1], [-0.87, 9.65, 13.1], [-1.62, 6.74, 12.9], [-3.76, 8.88, 13.08], [-4.11, 4.34, 14.52], [4.61, 6.54, 14.56], [3.78, 3.64, 14.53], [2.53, 8.71, 14.57], [1.71, 5.84, 14.53], [0.88, 2.91, 14.56], [0.44, 10.84, 14.54], [-0.4, 7.97, 14.5], [-1.19, 5.09, 14.48], [-2.03, 2.18, 14.56], [-2.5, 10.11, 14.56], [-3.29, 7.21, 14.49], [-5.38, 9.4, 14.57], [-2.46, 3.87, 15.94], [-4.54, 6.02, 15.94], [5.43, 3.15, 15.95], [-6.63, 8.2, 15.96], [3.36, 5.32, 15.95], [2.52, 2.43, 15.95], [2.1, 10.36, 15.96], [1.27, 7.48, 15.95], [0.45, 4.6, 15.94], [-5.8, 11.08, 15.96], [-0.82, 9.63, 15.95], [-1.64, 6.75, 15.9], [-3.72, 8.9, 15.95], [-4.14, 4.34, 17.39], [-6.22, 6.5, 17.39], [3.76, 3.63, 17.39], [2.5, 8.67, 17.39], [1.68, 5.79, 17.39], [0.85, 2.91, 17.39], [0.42, 10.83, 17.39], [-0.41, 7.94, 17.38], [-1.23, 5.07, 17.37], [-7.47, 11.55, 17.39], [-2.48, 10.11, 17.39], [-3.3, 7.21, 17.37], [-5.39, 9.38, 17.39], [-2.48, 3.85, 18.82], [-4.57, 6.01, 18.82], [5.42, 3.13, 18.83], [-6.65, 8.18, 18.81], [3.34, 5.3, 18.83], [-2.9, 11.78, 18.82], [-8.74, 10.34, 18.83], [1.25, 7.46, 18.83], [0.43, 4.58, 18.83], [-5.81, 11.06, 18.81], [-0.84, 9.61, 18.83], [-1.66, 6.72, 18.82], [-3.74, 8.89, 18.81], [-5.43, 9.35, 2.25], [-1.4, 2.29, 2.26], [-2.71, 4.65, 2.27], [-4.06, 7.03, 2.27], [-2.74, 9.39, 2.25], [1.3, 2.33, 2.27], [-0.02, 4.66, 2.22], [-1.38, 7.01, 2.23], [-0.04, 9.35, 2.28], [4.0, 2.35, 2.32], [2.69, 4.69, 2.28], [1.34, 7.01, 2.22], [2.69, 9.32, 2.27], [6.73, 2.28, 2.33], [5.43, 4.68, 2.33], [4.08, 7.0, 2.26], [4.03, 8.55, 4.38], [8.08, 1.5, 4.4], [6.74, 3.86, 4.41], [5.39, 6.23, 4.39], [-4.09, 8.57, 4.4], [-0.04, 1.52, 4.38], [-1.39, 3.87, 4.38], [-2.73, 6.22, 4.37], [-1.4, 8.56, 4.38], [2.65, 1.54, 4.39], [1.31, 3.88, 4.37], [-0.04, 6.21, 4.35], [1.31, 8.54, 4.38], [5.36, 1.52, 4.4], [4.02, 3.88, 4.42], [2.68, 6.22, 4.38], [2.66, 9.3, 6.56], [6.7, 2.29, 6.54], [5.36, 4.64, 6.56], [4.01, 6.98, 6.55], [-5.46, 9.33, 6.55], [-1.41, 2.29, 6.54], [-2.77, 4.64, 6.52], [-4.1, 6.99, 6.55], [-2.74, 9.33, 6.55], [1.29, 2.3, 6.56], [-0.06, 4.64, 6.52], [-1.4, 6.99, 6.52], [-0.05, 9.31, 6.55], [4.0, 2.29, 6.56], [2.64, 4.64, 6.55], [1.31, 6.96, 6.52], [4.04, 8.51, 8.68], [6.68, 3.84, 8.67], [5.37, 6.2, 8.67], [-4.11, 8.57, 8.68], [-0.08, 1.5, 8.67], [-1.47, 3.84, 8.64], [-2.73, 6.23, 8.62], [-1.41, 8.49, 8.69], [2.61, 1.53, 8.68], [1.25, 3.85, 8.65], [-0.11, 6.2, 8.61], [1.29, 8.47, 8.67], [5.34, 1.47, 8.68], [3.99, 3.84, 8.66], [2.67, 6.17, 8.66], [2.66, 9.14, 10.85], [6.62, 2.26, 10.85], [5.29, 4.57, 10.83], [4.07, 6.9, 10.83], [-5.48, 9.35, 10.85], [-1.51, 2.24, 10.83], [-2.86, 4.73, 10.76], [-3.98, 7.04, 10.79], [-2.7, 9.36, 10.81], [1.17, 2.37, 10.84], [-0.29, 4.71, 10.73], [1.24, 6.78, 10.74], [-0.01, 9.22, 10.82], [4.01, 2.3, 10.82], [2.64, 4.55, 10.79], [8.03, 1.46, 8.7]], "top_of_the_easiest_route_A": [[-4.16, 4.31, 20.25], [-6.24, 6.51, 20.22], [3.75, 3.62, 20.25], [2.49, 8.67, 20.22], [1.67, 5.8, 20.26], [0.85, 2.87, 20.22], [0.4, 10.81, 20.25], [-0.45, 7.92, 20.26], [-1.23, 5.02, 20.26], [-7.48, 11.51, 20.22], [-2.53, 10.08, 20.22], [-3.35, 7.19, 20.22], [-5.41, 9.37, 20.2], [-2.44, 3.79, 21.71], [-4.62, 5.99, 21.71], [5.4, 3.12, 21.71], [-6.66, 8.22, 21.67], [3.34, 5.36, 21.71], [-2.89, 11.74, 21.71], [-8.73, 10.37, 21.71], [1.23, 7.56, 21.71], [0.52, 4.52, 21.71], [-5.78, 11.02, 21.67], [-0.91, 9.58, 21.71], [-1.76, 6.65, 21.71], [-3.8, 8.86, 21.67], [-4.06, 8.63, 0.07], [-0.05, 1.54, 0.07], [-1.35, 3.87, 0.1], [-2.65, 6.15, 0.1], [-1.39, 8.6, 0.1], [2.66, 1.69, 0.11], [1.4, 4.0, 0.1], [-0.0, 6.24, 0.09], [1.24, 8.59, 0.1], [5.3, 1.58, 0.25], [4.12, 3.98, 0.25], [2.72, 6.27, 0.1], [4.09, 8.56, 0.07], [8.02, 1.46, 0.11], [6.79, 3.8, 0.25], [5.54, 6.21, 0.11], [-2.46, 3.82, 13.16], [-4.64, 6.02, 13.08], [5.42, 3.07, 13.03], [-6.69, 8.23, 13.09], [3.33, 5.38, 13.08], [2.5, 2.4, 13.08], [2.03, 10.36, 13.09], [1.17, 7.55, 13.09], [0.52, 4.58, 13.1], [-5.86, 11.09, 12.97], [-0.95, 9.57, 13.06], [-1.77, 6.69, 13.09], [-3.84, 8.89, 13.08], [-4.17, 4.32, 14.54], [4.56, 6.52, 14.56], [3.76, 3.62, 14.5], [2.47, 8.68, 14.56], [1.66, 5.82, 14.55], [0.83, 2.89, 14.52], [0.37, 10.8, 14.54], [-0.48, 7.92, 14.55], [-1.24, 5.05, 14.55], [-2.09, 2.17, 14.56], [-2.54, 10.1, 14.55], [-3.38, 7.21, 14.55], [-5.45, 9.41, 14.54], [-2.5, 3.85, 15.97], [-4.59, 6.01, 15.95], [5.39, 3.13, 15.94], [-6.68, 8.19, 15.96], [3.32, 5.3, 15.95], [2.48, 2.42, 15.94], [2.06, 10.34, 15.96], [1.23, 7.46, 15.96], [0.41, 4.58, 15.96], [-5.84, 11.07, 15.93], [-0.87, 9.62, 15.95], [-1.68, 6.73, 15.96], [-3.77, 8.9, 15.95], [-4.17, 4.32, 17.39], [-6.25, 6.49, 17.39], [3.74, 3.61, 17.39], [2.47, 8.66, 17.39], [1.65, 5.78, 17.4], [0.82, 2.9, 17.38], [0.39, 10.82, 17.39], [-0.44, 7.93, 17.4], [-1.25, 5.05, 17.4], [-7.5, 11.53, 17.39], [-2.51, 10.1, 17.39], [-3.34, 7.21, 17.39], [-5.42, 9.38, 17.38], [-2.5, 3.84, 18.83], [-4.58, 6.0, 18.83], [5.4, 3.12, 18.83], [-6.67, 8.17, 18.81], [3.32, 5.3, 18.83], [-2.92, 11.78, 18.82], [-8.75, 10.33, 18.83], [1.23, 7.46, 18.84], [0.42, 4.57, 18.83], [-5.83, 11.05, 18.81], [-0.85, 9.61, 18.83], [-1.67, 6.72, 18.84], [-3.76, 8.89, 18.81], [-5.4, 9.36, 2.24], [-1.37, 2.3, 2.26], [-2.69, 4.66, 2.27], [-4.03, 7.04, 2.26], [-2.72, 9.4, 2.25], [1.32, 2.34, 2.26], [0.0, 4.67, 2.23], [-1.35, 7.02, 2.22], [-0.02, 9.36, 2.27], [4.03, 2.36, 2.32], [2.72, 4.7, 2.27], [1.36, 7.02, 2.22], [2.72, 9.33, 2.26], [6.76, 2.29, 2.33], [5.45, 4.69, 2.33], [4.1, 7.01, 2.26], [4.08, 8.56, 4.38], [8.13, 1.52, 4.38], [6.78, 3.88, 4.42], [5.44, 6.24, 4.38], [-4.04, 8.58, 4.37], [0.0, 1.54, 4.37], [-1.34, 3.88, 4.38], [-2.68, 6.24, 4.37], [-1.35, 8.58, 4.36], [2.69, 1.56, 4.38], [1.36, 3.89, 4.37], [0.01, 6.23, 4.35], [1.36, 8.56, 4.38], [5.41, 1.54, 4.4], [4.07, 3.9, 4.42], [2.72, 6.23, 4.38], [2.72, 9.3, 6.53], [6.79, 2.3, 6.54], [5.44, 4.66, 6.55], [4.1, 6.99, 6.55], [-5.4, 9.35, 6.53], [-1.36, 2.3, 6.52], [-2.69, 4.68, 6.54], [-4.03, 7.01, 6.53], [-2.68, 9.36, 6.53], [1.35, 2.32, 6.54], [0.0, 4.66, 6.52], [-1.31, 7.03, 6.51], [0.03, 9.35, 6.54], [4.07, 2.32, 6.53], [2.71, 4.65, 6.54], [1.38, 6.99, 6.53], [4.1, 8.53, 8.67], [8.14, 1.47, 8.61], [6.79, 3.82, 8.7], [5.5, 6.22, 8.65], [-4.03, 8.59, 8.63], [-0.04, 1.55, 8.63], [-1.37, 3.83, 8.58], [-2.64, 6.32, 8.64], [-1.31, 8.62, 8.62], [2.7, 1.55, 8.64], [1.3, 3.87, 8.65], [0.03, 6.2, 8.64], [1.4, 8.52, 8.68], [5.45, 1.59, 8.64], [4.07, 3.87, 8.66], [2.78, 6.19, 8.63], [2.76, 9.07, 10.91], [5.43, 4.55, 10.85], [4.21, 6.85, 10.84], [-5.41, 9.37, 10.82], [-2.63, 2.41, 10.97], [-3.91, 7.19, 10.86], [-2.64, 9.44, 10.79], [1.31, 2.35, 10.79], [-0.28, 4.63, 10.77], [-1.02, 7.29, 10.8], [0.3, 9.68, 10.83], [4.01, 2.34, 10.8], [2.69, 4.56, 10.76], [1.46, 6.76, 10.75], [-2.8, 4.95, 10.74]]}, "notes_on_the_results": {"doubts": ["For W in place of Ru, with one Ru vacancy, at the interface: the host can rebuild around it into a structure that is 0.76 eV lower in r²SCAN, at the relaxations' settings. That was set aside, so its forms here are only metastable, and a route through rebuilt ones might have a lower top."]}, "run_times": ["search for forms and paths on the learned potential PET-MAD, 19 runs (95 to 187 atoms): 2 to 2,807 s each on 8 vCPUs (AMD EPYC, Intel Xeon).", "search for forms and paths on the learned potential PET-MAD, 2 runs (186 to 188 atoms): 3,612 to 9,679 s each on 16 vCPUs (AMD EPYC).", "force constants on the learned potential PET-MAD, from which DFT's optimiser starts, 16 runs (186 to 187 atoms): 49 to 330 s each on 8 vCPUs (AMD EPYC, Intel Xeon).", "r²SCAN relaxations of forms, paths and saddles in the DFT code, 20 runs (186 to 187 atoms): 15 to 157 s each on one H100.", "r²SCAN single point, with a search for lower electronic states, in the DFT code, 12 runs (186 to 187 atoms): 93 to 112 s each on one H100.", "PBEsol stresses of the perfect crystal, for its lattice, in the DFT code (2 atoms): 13 s on 16 vCPUs (AMD EPYC).", "PBEsol single point, with a search for lower electronic states, in the DFT code, 6 runs (186 to 187 atoms): 46 to 54 s each on one H100.", "RPBE stresses of the perfect crystal, for its lattice, in the DFT code (2 atoms): 13 s on 16 vCPUs (AMD EPYC).", "RPBE single point, with a search for lower electronic states, in the DFT code, 6 runs (186 to 187 atoms): 48 to 57 s each on one H100.", "r²SCAN single point, with a search for lower electronic states, in the DFT code (187 atoms): 1,473 s on 16 vCPUs (AMD EPYC).", "PBEsol single point, with a search for lower electronic states, in the DFT code (187 atoms): 732 s on 16 vCPUs (AMD EPYC).", "RPBE single point, with a search for lower electronic states, in the DFT code (187 atoms): 867 s on 16 vCPUs (AMD EPYC).", "r²SCAN relaxations of forms, paths and saddles in the DFT code, 19 runs (95 to 96 atoms): 252 to 1,654 s each on 8 vCPUs (AMD EPYC, Intel Xeon).", "r²SCAN single point, with a search for lower electronic states, in the DFT code, 10 runs (95 to 96 atoms): 584 to 4,119 s each on 8 vCPUs (AMD EPYC, Intel Xeon).", "PBEsol single point, with a search for lower electronic states, in the DFT code, 5 runs (95 to 96 atoms): 355 to 1,427 s each on 8 vCPUs (AMD EPYC, Intel Xeon).", "RPBE single point, with a search for lower electronic states, in the DFT code, 5 runs (95 to 96 atoms): 338 to 463 s each on 8 vCPUs (AMD EPYC)."]}